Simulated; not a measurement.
{"material": "Imma Ca₃GeO(100) on R-3c AlF₃(10-14)", "family": "junctions of semiconductors and insulators", "design": {"substrate": "AlF3", "film": "Ca3GeO", "fit": 1}, "method": "One abrupt interface between two stoichiometric slabs in vacuum, at 0 K, with the film strained to the substrate. Indices are on the axes of each space group's standard setting. Each crystal was relaxed beforehand in r²SCAN+rVV10 in VASP. The learned potential PET-MAD ranked its faces and endings, and with D3 chose the arrangement, and but for magnetic metals and some other magnets set the film's thinning and inner displacements and each slab's far face, which DFT holds as they are. r²SCAN+rVV10 in our DFT code (PAW, 480 eV, dipole correction) relaxed up to 6 Å on each side of the interface, and the same atoms of each slab alone, for up to three pairs of endings. The values are those of the pair with the highest work of separation less the cost of its two cuts, which is the potential's less what the bare slabs gain in DFT. Band edges are those of the unstrained bulk crystals in HSE06, plus any spin–orbit shift from r²SCAN in VASP, lined up by the atoms' potentials in each slab's middle, and followed to the interface along any field there.", "check_against_measurements": {"summary": "The valence offsets were compared with published measurements on 103 pairs, whatever face was measured, and the conduction offsets on 40, many of them derived from measured gaps. They were 0.91 and 0.93 eV off (root mean square). Half of the valence offsets were within 0.38 eV, but 19 missed by over 1 eV, and the worst by 3.9 eV. Sorted afterwards, those with a face that is said to be made neutral by a partly filled plane, or with a warning of a field, did no better than predicting no change, and those with a gap of over 6 eV were about 1.2 eV off. The work and the dipole are unchecked. About a fifth of the library was added after this comparison: most of its magnets, ordered alloys and semimetals, every crystal of over 24 atoms, and those with Pr, Nd or a noble gas.", "properties": {"valence offset": {"bar": "missed, with a mean error in a change of 0.92 eV, against a bar of 0.35 and 1.76 for predicting no change", "least_change_taken_as_resolved": "0.95 eV"}, "conduction offset": {"bar": "missed, with a mean error in a change of 0.70 eV, against a bar of 0.35 and 1.42 for predicting no change", "least_change_taken_as_resolved": "0.95 eV"}}}, "known_limit": "Our DFT code often warns that a k-mesh, which is shifted off Γ, lacks the crystal's symmetry. For 107 bulk crystals with that warning, the HSE06 gaps were within 0.1 eV of VASP's. Its effect on the slabs is untested.", "warnings": ["Nothing tests how far the two crystals would react in time, or whether this interface could be grown. Other faces, endings or oxygen contents can give very different values."], "caution": "Some of these results are doubtful; see the notes after them.", "substrate": {"formula": "AlF3", "space_group": "R-3c", "lattice_lengths_A": [4.795, 4.795, 12.48], "face": "(10-14)", "cells_in_the_ending": 1, "outer_planes_before_relaxing": "F₂, Al₂F₂ at 1.0 Å, F₂ at 2.0 Å, F₂ at 2.5 Å", "on_the_relaxed_bare_face": "each element's outermost atom lies at a depth of 0.0 Å for F and 1.4 Å for Al", "hse06_gap_eV": 10.75, "r2scan_rvv10_gap_without_spin_orbit_coupling_eV": 9.22, "spin_orbit_coupling_included": false, "bare_ionisation_energy_eV": 14.03, "bare_electron_affinity_eV": 3.29}, "film": {"formula": "Ca3GeO", "space_group": "Imma", "lattice_lengths_A": [6.639, 9.387, 6.67], "face": "(100)", "cells_in_the_ending": 1, "outer_planes_before_relaxing": "Ca₂, Ca₂Ge₂O₂ at 1.7 Å (the cut goes through a plane of Ca₄, and leaves it partly filled, with Ca₂)", "on_the_relaxed_bare_face": "each element's outermost atom lies at a depth of 0.0 Å for Ca, 1.2 Å for O and 1.3 Å for Ge", "note": "The lattice lengths are the unstrained crystal's, and the bare levels the strained film's.", "hse06_gap_eV": 0.61, "r2scan_rvv10_gap_without_spin_orbit_coupling_eV": 0.4, "spin_orbit_coupling_included": true, "bare_ionisation_energy_eV": 2.13, "bare_electron_affinity_eV": 1.52}, "fit": "1 cell of Ca₃GeO(100) on 2 of AlF₃(10-14), with [001] along [20-2-1], in 66.4 Å² and 198 atoms; the film is strained by +3.8% and +2.2% in the plane and −1.1% along its normal", "values": {"valence_offset_eV": 8.75, "conduction_offset_eV": -1.39, "work_of_separation_J_per_m2": 1.05, "shortest_distance_across_A": 2.28, "interface_dipole_eV": -3.15, "alignment": "straddling (type I), with the lower conduction edge in Ca₃GeO and the higher valence edge in Ca₃GeO"}, "standard_errors": {"valence_offset_eV": 0.01, "conduction_offset_eV": 0.01, "interface_dipole_eV": 0.01}, "definitions": {"valence_offset_eV": "The film's valence edge less the substrate's.", "conduction_offset_eV": "The film's conduction edge less the substrate's.", "work_of_separation_J_per_m2": "The energy to part the interface into two relaxed slabs, with the film still strained.", "shortest_distance_across_A": "The shortest distance between an atom of the substrate and one of the film.", "interface_dipole_eV": "How far joining raises the film's levels against the substrate's, from where a common vacuum level puts them.", "standard_errors": "Rough allowances for tied endings, a field in a slab, charge in r²SCAN's bands or a semimetal's gap on the k-mesh. They aren't statistical, and leave out the method's own error."}, "search": ["the learned potential PET-MAD, with D3's dispersion, relaxed 48 placings of 3 pairs of endings, and has a work of separation of 1.32 J/m² for this one", "AlF₃ ends, before relaxing and in one cell of its face, in F₂, Al₂F₂ at 1.0 Å, F₂ at 2.0 Å, F₂ at 2.5 Å", "Ca₃GeO ends, before relaxing and in one cell of its face, in Ca₂, Ca₂Ge₂O₂ at 1.7 Å (the cut goes through a plane of Ca₄, and leaves it partly filled, with Ca₂)"], "other_endings": ["in the same DFT with AlF₃ ending in F, F at 0.5 Å, Al₂F₂ at 1.5 Å, F₂ at 2.5 Å (the cut goes through a plane of F₂, and leaves it partly filled, with F), which ranks 0.02 J/m² behind: valence offset +8.76 eV, conduction offset −1.37 eV, dipole −3.17 eV and work of separation 1.05 J/m², with a bare ionisation energy of 14.07 eV for AlF₃ and Ca–F nearest across (its joined cell's furthest atom, of F, moved 2.24 Å; less sure, for a rearranged joined cell and a rearranged bare slab)", "in the same DFT with AlF₃ ending in F₂, Al₂F₂ at 1.5 Å, F₂ at 2.5 Å, F₂ at 3.0 Å, which ranks 0.20 J/m² behind: valence offset +8.80 eV, conduction offset −1.33 eV, dipole −3.07 eV and work of separation 0.85 J/m², with a bare ionisation energy of 14.01 eV for AlF₃ and Ca–F nearest across (its joined cell's furthest atom, of F, moved 2.82 Å; less sure, for a rearranged joined cell and a rearranged bare slab)", "another pair of endings ties with the first, in this ranking or in the potential's alone, so its values could have come first"], "bonding": "shortest distance across 2.28 Å (Ca–F, the film's atom first); contacts within 1.17 times their covalent radii and 0.7 Å of both atoms' shortest: Ca–F 12.0 per nm² at 2.28–2.38 Å, Ge–Al 1.5 per nm² at 2.81 Å", "structure": {"cell_A": [[0.0, 6.925, 0.0], [-9.59, 0.0, 0.0], [0.0, 0.0, 56.0]], "symbols": "F F Al Al F F F F F F Al Al F F F F F F Al Al F F F F F F Al Al F F F F F F Al Al F F F F F F Al Al F F F F F F Al Al F F F F F F Al Al F F F F F F Al Al F F F F F F Al Al F F F F F F Al Al F F F F F F Al Al F F F F F F Al Al F F F F F F Al Al F F F F F F Al Al F F F F F F Al Al F F F F Ca Ca Ca Ca Ge Ge O O Ca Ca Ca Ca Ca Ca Ge Ge O O Ca Ca Ca Ca Ca Ca Ge Ge O O Ca Ca Ca Ca Ca Ca Ge Ge O O Ca Ca Ca Ca Ca Ca Ge Ge O O Ca Ca Ca Ca Ca Ca Ge Ge O O Ca Ca Ca Ca Ca Ca Ge Ge O O Ca Ca", "substrate_atoms": 128, "positions_from_the_learned_potential_A": [[-1.68, 4.71, 6.6], [-3.16, 1.26, 6.62], [-2.44, 1.04, 8.09], [-2.36, 4.5, 8.08], [-1.9, 2.76, 8.19], [-2.89, 6.22, 8.18], [-3.87, 4.08, 8.95], [-0.92, 0.62, 8.95], [-3.39, 1.33, 9.55], [-1.4, 4.8, 9.55], [-9.57, 4.33, 10.51], [-0.02, 0.87, 10.51], [-4.29, 6.07, 10.53], [-0.5, 2.61, 10.53], [-1.47, 0.45, 11.48], [-3.32, 3.91, 11.48], [-0.93, 4.59, 12.03], [-3.86, 1.13, 12.03], [-2.4, 0.71, 13.01], [-2.4, 4.18, 13.01], [-1.91, 2.44, 13.01], [-2.88, 5.91, 13.01], [-3.84, 3.77, 14.0], [-0.96, 0.31, 14.0], [-3.35, 0.98, 14.51], [-1.44, 4.44, 14.51], [0.0, 4.03, 15.5], [-0.0, 0.57, 15.5], [-4.31, 5.76, 15.5], [-0.48, 2.3, 15.5], [-1.44, 0.16, 16.5], [-3.35, 3.63, 16.5], [-0.96, 4.3, 17.0], [-3.84, 0.83, 17.0], [-2.4, 0.43, 18.0], [-2.4, 3.89, 18.0], [-1.91, 2.16, 18.0], [-2.88, 5.62, 18.0], [-3.84, 3.48, 18.99], [-0.96, 0.02, 18.99], [-3.35, 0.69, 19.49], [-1.44, 4.15, 19.49], [0.0, 3.75, 20.49], [-0.0, 0.29, 20.49], [-4.31, 5.48, 20.49], [-0.48, 2.02, 20.49], [-1.5, 6.79, 21.42], [-3.34, 3.32, 21.52], [-0.94, 4.01, 22.05], [-3.9, 0.55, 22.05], [-2.4, 0.12, 22.9], [-2.38, 3.57, 23.02], [-1.87, 1.83, 23.04], [-2.91, 5.32, 23.02], [-3.85, 3.16, 23.98], [-0.91, 6.5, 23.8], [-3.23, 0.36, 24.55], [-1.39, 3.86, 24.63], [-9.52, 3.27, 25.64], [-4.79, 6.8, 25.18], [-4.09, 5.18, 25.48], [-0.45, 1.57, 25.44], [-1.1, 6.45, 26.5], [-3.17, 2.86, 26.3], [-6.47, 4.71, 6.6], [-7.95, 1.26, 6.62], [-7.24, 1.04, 8.09], [-7.15, 4.5, 8.08], [-6.69, 2.76, 8.19], [-7.68, 6.22, 8.18], [-8.67, 4.08, 8.95], [-5.72, 0.62, 8.95], [-8.19, 1.33, 9.55], [-6.2, 4.8, 9.55], [-4.77, 4.33, 10.51], [-4.82, 0.87, 10.51], [-9.09, 6.07, 10.53], [-5.3, 2.61, 10.53], [-6.27, 0.45, 11.48], [-8.12, 3.91, 11.48], [-5.73, 4.59, 12.03], [-8.66, 1.13, 12.03], [-7.19, 0.71, 13.01], [-7.19, 4.18, 13.01], [-6.71, 2.44, 13.01], [-7.68, 5.91, 13.01], [-8.63, 3.77, 14.0], [-5.75, 0.31, 14.0], [-8.15, 0.98, 14.51], [-6.24, 4.44, 14.51], [-4.8, 4.03, 15.5], [-4.8, 0.57, 15.5], [-9.11, 5.76, 15.5], [-5.28, 2.3, 15.5], [-6.24, 0.16, 16.5], [-8.15, 3.63, 16.5], [-5.75, 4.3, 17.0], [-8.63, 0.83, 17.0], [-7.19, 0.43, 18.0], [-7.19, 3.89, 18.0], [-6.71, 2.16, 18.0], [-7.68, 5.62, 18.0], [-8.63, 3.48, 18.99], [-5.75, 0.02, 18.99], [-8.15, 0.69, 19.49], [-6.24, 4.15, 19.49], [-4.8, 3.75, 20.49], [-4.8, 0.29, 20.49], [-9.11, 5.48, 20.49], [-5.28, 2.02, 20.49], [-6.29, 6.79, 21.42], [-8.14, 3.32, 21.52], [-5.74, 4.0, 22.05], [-8.7, 0.55, 22.05], [-7.21, 0.12, 22.9], [-7.19, 3.58, 23.02], [-6.67, 1.83, 23.04], [-7.71, 5.32, 23.02], [-8.65, 3.17, 23.99], [-5.71, 6.49, 23.78], [-8.03, 0.36, 24.55], [-6.19, 3.86, 24.63], [-4.72, 3.26, 25.61], [-0.0, 6.81, 25.2], [-8.88, 5.2, 25.51], [-5.24, 1.56, 25.43], [-5.89, 6.44, 26.48], [-7.96, 2.86, 26.3], [-7.65, 4.66, 49.4], [-2.94, 4.66, 49.4], [-0.5, 6.68, 48.04], [-5.3, 0.18, 48.2], [-5.3, 3.48, 48.02], [-0.5, 3.6, 48.06], [-2.94, 6.63, 48.18], [-7.66, 6.63, 48.18], [-2.75, 1.84, 46.81], [-7.84, 1.85, 46.81], [-3.11, 5.28, 46.34], [-7.48, 5.28, 46.34], [-5.3, 3.04, 44.88], [-0.5, 3.63, 44.91], [-0.5, 6.87, 44.89], [-5.3, 6.89, 44.85], [-7.69, 3.39, 44.89], [-2.9, 3.38, 44.89], [-7.47, 5.1, 43.27], [-3.11, 5.1, 43.27], [-7.91, 1.64, 43.27], [-2.68, 1.64, 43.27], [-0.5, 6.52, 41.63], [-5.29, 0.22, 41.63], [-5.29, 3.36, 41.63], [-0.51, 3.38, 41.63], [-2.9, 6.83, 41.63], [-7.69, 6.83, 41.63], [-2.68, 1.64, 39.99], [-7.9, 1.63, 39.99], [-3.11, 5.1, 39.99], [-7.48, 5.1, 39.99], [-5.3, 3.05, 38.35], [-0.49, 3.68, 38.35], [-0.5, 6.82, 38.35], [-5.3, 6.84, 38.35], [-7.69, 3.37, 38.35], [-2.9, 3.37, 38.35], [-7.47, 5.1, 36.71], [-3.11, 5.1, 36.71], [-7.91, 1.64, 36.71], [-2.68, 1.64, 36.71], [-0.5, 6.52, 35.07], [-5.29, 0.22, 35.07], [-5.29, 3.36, 35.07], [-0.51, 3.38, 35.07], [-2.9, 6.83, 35.07], [-7.69, 6.83, 35.07], [-2.68, 1.64, 33.43], [-7.9, 1.63, 33.42], [-3.11, 5.1, 33.43], [-7.48, 5.1, 33.43], [-5.29, 3.07, 31.78], [-0.5, 3.62, 31.74], [-0.51, 6.85, 31.86], [-5.32, 6.9, 31.89], [-7.69, 3.41, 31.81], [-2.9, 3.41, 31.81], [-7.54, 5.36, 30.39], [-3.11, 5.36, 30.38], [-7.78, 1.93, 29.83], [-2.75, 1.93, 29.8], [-0.47, 6.8, 28.73], [-5.29, 0.22, 28.61], [-5.2, 3.53, 28.62], [-0.41, 3.56, 28.56], [-2.97, 6.8, 28.66], [-7.72, 6.79, 28.67], [-2.68, 4.84, 27.3], [-7.41, 4.82, 27.3]], "relaxed_positions_A": [[-1.68, 4.71, 6.6], [-3.16, 1.26, 6.62], [-2.44, 1.04, 8.09], [-2.36, 4.5, 8.08], [-1.9, 2.76, 8.19], [-2.89, 6.22, 8.18], [-3.87, 4.08, 8.95], [-0.92, 0.62, 8.95], [-3.39, 1.33, 9.55], [-1.4, 4.8, 9.55], [-9.57, 4.33, 10.51], [-0.02, 0.87, 10.51], [-4.29, 6.07, 10.53], [-0.5, 2.61, 10.53], [-1.47, 0.45, 11.48], [-3.32, 3.91, 11.48], [-0.93, 4.59, 12.03], [-3.86, 1.13, 12.03], [-2.4, 0.71, 13.01], [-2.4, 4.18, 13.01], [-1.91, 2.44, 13.01], [-2.88, 5.91, 13.01], [-3.84, 3.77, 14.0], [-0.96, 0.31, 14.0], [-3.35, 0.98, 14.51], [-1.44, 4.44, 14.51], [0.0, 4.03, 15.5], [0.0, 0.57, 15.5], [-4.31, 5.76, 15.5], [-0.48, 2.3, 15.5], [-1.44, 0.16, 16.5], [-3.35, 3.63, 16.5], [-0.96, 4.3, 17.0], [-3.84, 0.83, 17.0], [-2.4, 0.43, 18.0], [-2.4, 3.89, 18.0], [-1.91, 2.16, 18.0], [-2.88, 5.62, 18.0], [-3.84, 3.48, 18.99], [-0.96, 0.02, 18.99], [-3.35, 0.69, 19.49], [-1.44, 4.15, 19.49], [0.0, 3.75, 20.49], [0.0, 0.29, 20.49], [-4.31, 5.48, 20.49], [-0.48, 2.02, 20.49], [-1.49, 6.8, 21.4], [-3.35, 3.34, 21.5], [-0.97, 4.0, 22.01], [-3.87, 0.55, 22.01], [-2.39, 0.13, 22.91], [-2.4, 3.58, 23.06], [-1.88, 1.84, 22.99], [-2.89, 5.33, 22.98], [-3.87, 3.19, 23.97], [-0.9, 6.52, 23.78], [-3.23, 0.39, 24.5], [-1.38, 3.88, 24.59], [-9.56, 3.26, 25.74], [-4.78, 6.8, 25.18], [-4.04, 5.22, 25.46], [-0.45, 1.57, 25.37], [-1.09, 6.45, 26.47], [-3.14, 2.85, 26.23], [-6.47, 4.71, 6.6], [-7.95, 1.26, 6.62], [-7.24, 1.04, 8.09], [-7.15, 4.5, 8.08], [-6.69, 2.76, 8.19], [-7.68, 6.22, 8.18], [-8.67, 4.08, 8.95], [-5.72, 0.62, 8.95], [-8.19, 1.33, 9.55], [-6.2, 4.8, 9.55], [-4.77, 4.33, 10.51], [-4.82, 0.87, 10.51], [-9.09, 6.07, 10.53], [-5.3, 2.61, 10.53], [-6.27, 0.45, 11.48], [-8.12, 3.91, 11.48], [-5.73, 4.59, 12.03], [-8.66, 1.13, 12.03], [-7.19, 0.71, 13.01], [-7.19, 4.18, 13.01], [-6.71, 2.44, 13.01], [-7.68, 5.91, 13.01], [-8.63, 3.77, 14.0], [-5.75, 0.31, 14.0], [-8.15, 0.98, 14.51], [-6.24, 4.44, 14.51], [-4.8, 4.03, 15.5], [-4.8, 0.57, 15.5], [-9.11, 5.76, 15.5], [-5.28, 2.3, 15.5], [-6.24, 0.16, 16.5], [-8.15, 3.63, 16.5], [-5.75, 4.3, 17.0], [-8.63, 0.83, 17.0], [-7.19, 0.43, 18.0], [-7.19, 3.89, 18.0], [-6.71, 2.16, 18.0], [-7.68, 5.62, 18.0], [-8.63, 3.48, 18.99], [-5.75, 0.02, 18.99], [-8.15, 0.69, 19.49], [-6.24, 4.15, 19.49], [-4.8, 3.75, 20.49], [-4.8, 0.29, 20.49], [-9.11, 5.48, 20.49], [-5.28, 2.02, 20.49], [-6.29, 6.8, 21.4], [-8.15, 3.34, 21.5], [-5.77, 4.0, 22.01], [-8.68, 0.55, 22.01], [-7.2, 0.13, 22.91], [-7.2, 3.58, 23.06], [-6.68, 1.84, 23.0], [-7.69, 5.33, 22.98], [-8.66, 3.2, 23.97], [-5.69, 6.52, 23.77], [-8.03, 0.39, 24.5], [-6.18, 3.86, 24.6], [-4.76, 3.25, 25.73], [0.01, 6.82, 25.21], [-8.83, 5.24, 25.48], [-5.24, 1.56, 25.36], [-5.87, 6.45, 26.46], [-7.93, 2.85, 26.24], [-7.64, 4.61, 49.37], [-2.93, 4.61, 49.37], [-0.49, 6.63, 48.01], [-5.28, 0.13, 48.17], [-5.28, 3.43, 47.99], [-0.49, 3.55, 48.03], [-2.93, 6.58, 48.15], [-7.64, 6.58, 48.15], [-2.73, 1.8, 46.78], [-7.83, 1.8, 46.78], [-3.1, 5.23, 46.31], [-7.47, 5.23, 46.31], [-5.28, 3.0, 44.85], [-0.48, 3.59, 44.88], [-0.49, 6.82, 44.86], [-5.28, 6.84, 44.82], [-7.68, 3.34, 44.86], [-2.89, 3.34, 44.86], [-7.46, 5.06, 43.24], [-3.1, 5.05, 43.24], [-7.9, 1.59, 43.24], [-2.67, 1.6, 43.24], [-0.49, 6.47, 41.6], [-5.28, 0.18, 41.6], [-5.28, 3.32, 41.6], [-0.49, 3.33, 41.6], [-2.88, 6.79, 41.6], [-7.68, 6.79, 41.6], [-2.66, 1.6, 39.96], [-7.89, 1.59, 39.96], [-3.1, 5.05, 39.96], [-7.46, 5.06, 39.96], [-5.28, 3.01, 38.32], [-0.48, 3.64, 38.32], [-0.48, 6.78, 38.32], [-5.29, 6.79, 38.32], [-7.68, 3.32, 38.32], [-2.88, 3.32, 38.32], [-7.46, 5.06, 36.68], [-3.1, 5.05, 36.68], [-7.9, 1.59, 36.68], [-2.67, 1.6, 36.68], [-0.49, 6.47, 35.04], [-5.28, 0.18, 35.04], [-5.28, 3.32, 35.04], [-0.49, 3.33, 35.03], [-2.88, 6.79, 35.04], [-7.68, 6.79, 35.04], [-2.66, 1.6, 33.4], [-7.89, 1.59, 33.39], [-3.1, 5.05, 33.39], [-7.46, 5.06, 33.4], [-5.27, 3.05, 31.76], [-0.49, 3.56, 31.73], [-0.49, 6.8, 31.8], [-5.3, 6.88, 31.82], [-7.67, 3.36, 31.74], [-2.88, 3.37, 31.74], [-7.56, 5.3, 30.34], [-3.05, 5.31, 30.34], [-7.75, 1.86, 29.81], [-2.75, 1.87, 29.78], [-0.46, 6.77, 28.71], [-5.27, 0.13, 28.64], [-5.17, 3.48, 28.54], [-0.38, 3.54, 28.51], [-2.94, 6.74, 28.62], [-7.7, 6.73, 28.62], [-2.64, 4.82, 27.27], [-7.38, 4.8, 27.26]], "largest_force_eV_per_A": 0.066}, "notes_on_the_results": {"warnings": ["Ca₃GeO's bare levels, and so the dipole, are those of its partly filled plane, and may be far from a real surface's. So may the line-up, where the crystals hardly bond."]}, "run_times": ["structure search with the learned potential PET-MAD and D3 (198 atoms): 895 s on 16 vCPUs (Intel Xeon).", "r²SCAN+rVV10 potentials and edges of a bulk crystal in our DFT code, 2 runs (8 to 10 atoms): 9 to 11 s each on 16 vCPUs (AMD EPYC).", "HSE06 band edges of a bulk crystal in our DFT code, 2 runs (8 to 10 atoms): 8 to 10 s each on 16 vCPUs (AMD EPYC, Intel Xeon).", "r²SCAN+rVV10 relaxation of a slab in our DFT code, 8 runs (70 to 198 atoms): 91 to 2,010 s each on 16 vCPUs (AMD EPYC, Intel Xeon).", "r²SCAN+rVV10 single point of a slab in our DFT code, 7 runs (70 to 198 atoms): 74 to 343 s each on 16 vCPUs (Intel Xeon)."]}